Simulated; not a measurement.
{"reaction": "MoOF4 + HI → Mo(OH)F4I", "what": "Addition in the gas: the H–I bond of HI adds across Mo=O, with I going to Mo.", "about": "One reaction of two uncharged molecules in the gas. The first is a precursor for atomic layer or chemical vapour deposition, a fragment of one or the product of its earlier exchanges, and the other a co-reactant, etchant, by-product or radical that it may meet. Such reactions run where doses overlap, and are only analogues of those on a surface. The reaction was listed by rule, so the same pair may react faster in another way, and its molecules may never have been made. Each is taken as a monomer, though some, such as BH3 and many of Al's, dimerise. Formulas show which atoms are joined, and no multiple bonds.", "method": {"program": "PySCF 2.15.1, in Gaussian basis sets with density fitting. Elements beyond Kr have scalar-relativistic core potentials, and lighter ones no relativity.", "search": "The learned potential OrbMol-v2 searched each molecule's shapes, conformers and spins. It sought the path from random guesses with the bonds half made, and by drawing the free molecules together, and followed each saddle down on both sides. Isomers of one complex are taken to interconvert freely.", "structures": "The lowest few forms of each molecule and the lowest path's saddles were relaxed in ωB97X-D3(BJ), in def2-TZVP with def2-SVP on C and H. So were that path's intermediates, and the reactants' complex and the deepest one where the potential binds them by over 34 kJ/mol, in one whole spin. That functional also gave the harmonic vibrations (by finite differences), the dipoles, the Mayer bond orders and the Hirshfeld charges, whose free atoms are spherical, spin-restricted Hartree–Fock ones.", "energies": "Single points on those structures in def2-TZVPD, with no counterpoise correction. ωB97M-V is the main method, and each molecule has the spin that is lowest in it. Open shells are unrestricted, and so is a singlet saddle, pair's complex or molecule with a partly filled d shell, where ωB97X-D3(BJ) finds that lower. Those states were tested for stability only in that functional, from which the others start. The d⁰ molecules of Cr, Ru and Os were tested too, unless a doubt says otherwise, but are taken as open shells only where all four functionals prefer that by 8 kJ/mol or more, since exact exchange favours it. Other singlet molecules are restricted and untested. r²SCAN has no exact exchange, and usually puts barriers too low. Spin–orbit coupling is left out, but for the levels of free O, OH and halogen atoms, which are from separate first-order PBE0 runs in our DFT code.", "CCSD(T)": "On restricted Hartree–Fock orbitals with a frozen core, in def2-TZVPP, plus MP2's change on going to def2-QZVPP. It isn't extrapolated to a complete basis. Transition metals' outer s and p shells, and the d shells of Ga to Br and In to I, are correlated in these valence bases with no counterpoise correction, which overbinds their saddles and complexes (by up to 26 kJ/mol, or 39%, in a few tests in MP2).", "thermal_terms": "Ideal gases at 1 bar, of rigid rotors with unscaled harmonic vibrations, each in one conformer. The entropy of modes under about 100 cm⁻¹ is damped by Grimme's formula. All the methods share these terms.", "rates": "Transition-state theory from the free reactants over each saddle, with Eckart's tunnelling. That is in series with their meeting, as hard spheres 5 Å across, and with the products' parting, by detailed balance with such a meeting (or for a single product, with its falling apart at kT/h). They're forward rates, in the limit of high pressure, with any complex in a steady state. An error of 10 kJ/mol changes one eightfold at 300 °C. The shared entropies' error can be tenfold too, and isn't in the spread."}, "known_errors": ["Against measurements on small molecules, ωB97M-V missed three of our five marks. Its reaction enthalpies are off by 7 kJ/mol on average (8%) in 27 cases with no transition metal, which passed, and by 20 (24%) in 14 with one, which missed. Its 16 rates of abstraction are off threefold on average, which passed. Its 12 other rates are off twentyfold, and their changes between like cases by 106%, which missed. The worst are its only two of transition metals: Ti(NMe2)4 with NH3 is ten million times too slow, for no known reason, and Fe(CO)4 with H2, which changes spin, 20,000 times too fast. Its 20 activation energies are off by 7 kJ/mol (42%), which missed. In that order CCSD(T), which lacks that Ti case, is off by 6%, 16%, elevenfold, eightfold and 21%. Four more cases have no calculated rate. Nearly all the rates are of silanes and germanes, and none is of Mo, W, Ru, Rh or Ir, nor of an exchange between centres, a silylation, an addition to an oxo or a transfer of O.", "In 47 random cases with a rate, most of them small, a separate search from other random starts gave one over ten times higher in 1 (2%), by 300,000 times, and over ten times lower in 2.", "DFT refines only the potential's lowest saddle for a stage, unless that fails. "], "molecules": {"MoOF4": {"spin": "singlet", "charges_e": ["Mo +1.13"], "dipole_D": 0.24, "symmetry_number": 4}, "HI": {"spin": "singlet", "reacting_bonds": ["H–I 1.61 Å, order 0.99"], "dipole_D": 0.51, "symmetry_number": 1}, "Mo(OH)F4I": {"spin": "singlet", "reacting_bonds": ["Mo–I 2.67 Å, order 1.22", "H–O 0.97 Å, order 0.93"], "charges_e": ["Mo +1.00"], "dipole_D": 3.27, "symmetry_number": 1}}, "the_parted_bond_in_the_product": "H–I 3.00 Å, order 0.00", "reaction_enthalpy_at_298_K_kJ_mol": {"ωB97M-V": 79.3, "PW6B95-D3(BJ)": 59.8, "PBE0-D3(BJ)": 57.0, "r²SCAN-D4": 44.1, "CCSD(T)": 85.1, "range": "41.0 kJ/mol, 63% of their mean size", "signs": "agree"}, "of_which_zero_point_kJ_mol": 13.6, "reaction_entropy_at_298_K_J_mol_K": -129.1, "ωB97M-V_reaction_free_energy_at_1_bar_kJ_mol": {"100 °C": 127.8, "200 °C": 141.2, "300 °C": 154.4, "400 °C": 167.5}, "paths": [{"whole_spin": "singlet", "tries": 192, "path": "The lowest found. A lower one may exist.", "stages": [{"saddle_between": "the reactants' complex and the product, by descents in DFT", "imaginary_mode_cm-1": "1419i", "enthalpy_over_the_free_reactants_at_298_K_kJ_mol": {"ωB97M-V": 126.8, "PW6B95-D3(BJ)": 110.9, "PBE0-D3(BJ)": 102.3, "r²SCAN-D4": 88.3, "CCSD(T)": 121.9, "range": "38.5 kJ/mol, 35% of their mean size", "signs": "agree"}, "of_which_zero_point_kJ_mol": -1.2, "entropy_at_298_K_J_mol_K": -138.5, "parting": ["H–I 1.84 Å, order 0.57"], "forming": ["Mo–I 2.92 Å, order 0.76", "H–O 1.28 Å, order 0.34"], "charge_on_the_first_reactants_atoms_e": -0.07, "structure_Å": "Mo 0.00 0.00 0.00; F 1.17 1.28 -0.60; F -0.08 -0.54 -1.76; F 1.39 -0.96 0.65; F -1.12 -1.41 0.34; O -0.59 0.96 1.31; I -2.26 1.58 -0.95; H -1.55 1.57 0.74"}]}], "rates": {"°C": [100, 200, 300, 400], "log10_rate_constant_cm3_per_molecule_and_s": {"ωB97M-V": [-30.8, -27.1, -24.7, -22.9], "PW6B95-D3(BJ)": [-28.5, -25.4, -23.2, -21.7], "PBE0-D3(BJ)": [-27.4, -24.4, -22.4, -21.0], "r²SCAN-D4": [-25.4, -22.9, -21.2, -19.9], "CCSD(T)": [-30.1, -26.6, -24.2, -22.5], "range": [5.4, 4.2, 3.5, 3.0]}, "ωB97M-V_log10_chance_per_collision": [-21.2, -17.6, -15.2, -13.4], "ωB97M-V_limited_at_300_°C_by": "a saddle", "ωB97M-V_tunnelling_factor_at_the_highest_saddle": [4.4, 2.4, 1.8, 1.5]}, "doubts": ["A single product has to lose its energy in collisions, so at a reactor's low pressure the rate can be far lower, or the product may fall apart in another way."], "run_times": ["search over shapes, conformers and spins, with the learned potential OrbMol-v2, 3 runs (2 to 8 atoms): 7 to 30 s each on 4 vCPUs (AMD EPYC, Intel Xeon).", "ωB97X-D3(BJ) relaxations and vibrations, and single points in four functionals, in PySCF, 2 runs (6 to 8 atoms): 175 to 1,683 s each on 8 vCPUs (AMD EPYC).", "ωB97X-D3(BJ) relaxations and vibrations, and single points in four functionals, in PySCF (2 atoms): 11 s on 4 vCPUs (AMD EPYC).", "search for a reaction's path, with the learned potential OrbMol-v2, 2 runs (8 atoms): 151 to 218 s each on 16 vCPUs (AMD EPYC).", "ωB97X-D3(BJ) saddle search and vibrations, and single points in four functionals, in PySCF (8 atoms): 1,625 s on 8 vCPUs (AMD EPYC).", "CCSD(T) in a triple-zeta basis, and MP2 in that and a quadruple-zeta one, in PySCF, 2 runs (8 atoms): 1,987 to 2,123 s each on 16 vCPUs (AMD EPYC).", "CCSD(T) in a triple-zeta basis, and MP2 in that and a quadruple-zeta one, in PySCF (6 atoms): 485 s on 8 vCPUs (AMD EPYC).", "CCSD(T) in a triple-zeta basis, and MP2 in that and a quadruple-zeta one, in PySCF (2 atoms): 5 s on 4 vCPUs (AMD EPYC)."]}